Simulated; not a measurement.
{"series": "On LiF(100), one Li atom takes one NMe₃ after another", "what_changes": "their number", "about": "These values are gathered from the members' own records, and the series may have further members that aren't given here. A pair of members is compared in the methods that have both. The methods disagree on it if two put it in opposite orders, each by more than any stated margin, and it's otherwise too close to tell if one is within that margin. Signs are counted likewise. A percentage is null where the mean size is within the margin. Agreement between methods doesn't show that they're right.", "quantities": [{"quantity": "the energy of the whole removal from this site, in eV", "methods_and_checks": ["A model of a step in thermal atomic layer etching. Materials and reagents are varied systematically, so this pair needn't be a known or workable etch. Each value is the energy of its equation's right side less the left, so a large positive one is a very unfavourable step. What isn't in square brackets is a gas. Each gas is the one written molecule, though some would condense or form dimers, as those of Al and Ga do strongly. Plane-wave PAW DFT, with no zero-point terms. Learned potentials proposed the structures, r²SCAN+rVV10 converged them, and any other method is a single point on those. RPBE has no dispersion term, so can put a state that dispersion binds, as it does a large adsorbed molecule, far too high. This sort of step hasn't been checked against measurements on surfaces. With two or more ligands on the atom, one search alone can miss a far lower form. "], "members": [{"member": "1", "note": "[surface] + NMe₃ → [vacancy] + LiF(NMe₃).", "r²SCAN+rVV10": 3.29, "HSE06-D3(BJ)": 3.32, "rev-vdW-DF2": 2.97, "RPBE": 2.55, "ωB97M-V": 3.19}, {"member": "2", "note": "[surface] + 2 NMe₃ → [vacancy] + LiF(NMe₃)₂.", "r²SCAN+rVV10": 2.5, "HSE06-D3(BJ)": 2.55, "rev-vdW-DF2": 2.25, "RPBE": 2.06, "ωB97M-V": 2.42}], "agreement": {"margin": 0.03, "all methods but RPBE": {"on_each_member's_sign": {"agree": 2, "disagree": 0}, "on_each_pair's_order": {"agree": 1, "disagree": 0}}, "all methods": {"on_each_member's_sign": {"agree": 2, "disagree": 0}, "on_each_pair's_order": {"agree": 1, "disagree": 0}}, "HSE06-D3(BJ) against r²SCAN+rVV10": {"on_each_member's_sign": {"agree": 2, "disagree": 0}, "on_each_pair's_order": {"agree": 1, "disagree": 0}, "mean_difference": 0.04, "mean_absolute_difference_as_percent_of_the_mean_size": 1.4, "mean_absolute_difference_in_changes_between_members_as_percent_of_their_mean_size": 2.5}, "rev-vdW-DF2 against r²SCAN+rVV10": {"on_each_member's_sign": {"agree": 2, "disagree": 0}, "on_each_pair's_order": {"agree": 1, "disagree": 0}, "mean_difference": -0.285, "mean_absolute_difference_as_percent_of_the_mean_size": 9.8, "mean_absolute_difference_in_changes_between_members_as_percent_of_their_mean_size": 8.9}, "ωB97M-V against r²SCAN+rVV10": {"on_each_member's_sign": {"agree": 2, "disagree": 0}, "on_each_pair's_order": {"agree": 1, "disagree": 0}, "mean_difference": -0.09, "mean_absolute_difference_as_percent_of_the_mean_size": 3.1, "mean_absolute_difference_in_changes_between_members_as_percent_of_their_mean_size": 2.5}, "RPBE against r²SCAN+rVV10": {"on_each_member's_sign": {"agree": 2, "disagree": 0}, "on_each_pair's_order": {"agree": 1, "disagree": 0}, "mean_difference": -0.59, "mean_absolute_difference_as_percent_of_the_mean_size": 20.4, "mean_absolute_difference_in_changes_between_members_as_percent_of_their_mean_size": 38.0}}}, {"quantity": "the energy of the whole removal from the bulk crystal, in eV", "methods_and_checks": ["A model of a step in thermal atomic layer etching. Materials and reagents are varied systematically, so this pair needn't be a known or workable etch. Each value is the energy of its equation's right side less the left, so a large positive one is a very unfavourable step. What isn't in square brackets is a gas. Each gas is the one written molecule, though some would condense or form dimers, as those of Al and Ga do strongly. Plane-wave PAW DFT, with no zero-point terms. Learned potentials proposed the structures, r²SCAN+rVV10 converged them, and any other method is a single point on those. RPBE has no dispersion term, so can put a state that dispersion binds, as it does a large adsorbed molecule, far too high. This sort of step hasn't been checked against measurements on surfaces. With two or more ligands on the atom, one search alone can miss a far lower form. "], "members": [{"member": "1", "note": "[Li's share of the crystal] + NMe₃ → LiF(NMe₃).", "r²SCAN+rVV10": 2.13, "HSE06-D3(BJ)": 2.22, "rev-vdW-DF2": 1.91, "RPBE": 1.63, "ωB97M-V": 2.05}, {"member": "2", "note": "[Li's share of the crystal] + 2 NMe₃ → LiF(NMe₃)₂.", "r²SCAN+rVV10": 1.34, "HSE06-D3(BJ)": 1.44, "rev-vdW-DF2": 1.19, "RPBE": 1.14, "ωB97M-V": 1.28}], "agreement": {"margin": 0.03, "all methods but RPBE": {"on_each_member's_sign": {"agree": 2, "disagree": 0}, "on_each_pair's_order": {"agree": 1, "disagree": 0}}, "all methods": {"on_each_member's_sign": {"agree": 2, "disagree": 0}, "on_each_pair's_order": {"agree": 1, "disagree": 0}}, "HSE06-D3(BJ) against r²SCAN+rVV10": {"on_each_member's_sign": {"agree": 2, "disagree": 0}, "on_each_pair's_order": {"agree": 1, "disagree": 0}, "mean_difference": 0.095, "mean_absolute_difference_as_percent_of_the_mean_size": 5.5, "mean_absolute_difference_in_changes_between_members_as_percent_of_their_mean_size": 1.3}, "rev-vdW-DF2 against r²SCAN+rVV10": {"on_each_member's_sign": {"agree": 2, "disagree": 0}, "on_each_pair's_order": {"agree": 1, "disagree": 0}, "mean_difference": -0.185, "mean_absolute_difference_as_percent_of_the_mean_size": 10.7, "mean_absolute_difference_in_changes_between_members_as_percent_of_their_mean_size": 8.9}, "ωB97M-V against r²SCAN+rVV10": {"on_each_member's_sign": {"agree": 2, "disagree": 0}, "on_each_pair's_order": {"agree": 1, "disagree": 0}, "mean_difference": -0.07, "mean_absolute_difference_as_percent_of_the_mean_size": 4.0, "mean_absolute_difference_in_changes_between_members_as_percent_of_their_mean_size": 2.5}, "RPBE against r²SCAN+rVV10": {"on_each_member's_sign": {"agree": 2, "disagree": 0}, "on_each_pair's_order": {"agree": 1, "disagree": 0}, "mean_difference": -0.35, "mean_absolute_difference_as_percent_of_the_mean_size": 20.2, "mean_absolute_difference_in_changes_between_members_as_percent_of_their_mean_size": 38.0}}}]}